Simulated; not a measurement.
{"series": "Local modes of Zr_Y–H_i in bixbyite Y₂O₃, by charge", "what_changes": "the charge", "about": "These values are gathered from the members' own records, and the series may have further members that aren't given here. A pair of members is compared in the methods that have both. The methods disagree on it if two put it in opposite orders, each by more than any stated margin, and it's otherwise too close to tell if one is within that margin. Signs are counted likewise. A percentage is null where the mean size is within the margin. Agreement between methods doesn't show that they're right.", "quantities": [{"quantity": "the harmonic wavenumber of the highest local vibrational mode of the defect's light atoms and their neighbours, in cm⁻¹", "methods_and_checks": ["Plane-wave PAW DFT in VASP, by finite displacements, in cells of 64 to 224 sites. Each method relaxes the defect itself, on one fixed lattice. A mode counts as local only outside the host's phonon bands, so a defect with none may still vibrate faster than one whose mode lies in a gap between them. Another method's value is for the mode that is highest in r²SCAN, though it may not be that method's own highest. It's r²SCAN's value times their ratio, which may be from a smaller cell or fewer k-points. A small v is a vacancy. For modes of H, r²SCAN passed a check against 43 measured lines, mostly stretches, in Si, Ge, III–V and II–VI compounds and oxides. Taking the anharmonic fundamental where one is given, it was 3.3% off on average and 12% at worst, and its changes between defects in one host were 15% off, with the right sign in all 61 that were over 3%. Ten of those stretches have only a harmonic value, which was 5% too high on average. With the same anharmonic shifts, HSE06 was about 4% off (mostly too high), PBEsol 6% (mostly too low) and RPBE 3%."], "members": [{"member": "-1", "note": "In r²SCAN it lies 91% above the host's phonon bands. The light atom with the largest share is H (98%), which is nearest to Y at 2.28 Å and Y at 2.28 Å.", "r²SCAN": 1184.0, "HSE06": 1180.0, "PBEsol": 1124.0, "RPBE": 1156.0}, {"member": "0", "note": "In r²SCAN it lies 89% above the host's phonon bands. The light atom with the largest share is H (98%), which is nearest to Y at 2.29 Å and Y at 2.30 Å.", "r²SCAN": 1169.0, "HSE06": 1167.0, "PBEsol": 1114.0, "RPBE": 1141.0}], "agreement": {"margin": 10.0, "all methods": {"on_each_member's_sign": {"agree": 2, "disagree": 0}, "on_each_pair's_order": {"agree": 0, "disagree": 0, "too_close_to_tell": 1}}, "HSE06 against r²SCAN": {"on_each_member's_sign": {"agree": 2, "disagree": 0}, "on_each_pair's_order": {"agree": 1, "disagree": 0}, "mean_difference": -3.0, "mean_absolute_difference_as_percent_of_the_mean_size": 0.3, "mean_absolute_difference_in_changes_between_members_as_percent_of_their_mean_size": 13.3}, "PBEsol against r²SCAN": {"on_each_member's_sign": {"agree": 2, "disagree": 0}, "on_each_pair's_order": {"agree": 0, "disagree": 0, "too_close_to_tell": 1}, "mean_difference": -57.5, "mean_absolute_difference_as_percent_of_the_mean_size": 4.9, "mean_absolute_difference_in_changes_between_members_as_percent_of_their_mean_size": 33.3}, "RPBE against r²SCAN": {"on_each_member's_sign": {"agree": 2, "disagree": 0}, "on_each_pair's_order": {"agree": 1, "disagree": 0}, "mean_difference": -28.0, "mean_absolute_difference_as_percent_of_the_mean_size": 2.4, "mean_absolute_difference_in_changes_between_members_as_percent_of_their_mean_size": 0.0}}}]}